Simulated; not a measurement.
{"material": "P6₃/mmc C(0001) on F-43m NbRuSb(110)", "family": "metals on semiconductors and insulators", "design": {"substrate": "NbRuSb", "film": "C P6_3/mmc", "fit": 1}, "method": "One abrupt interface between two stoichiometric slabs in vacuum, at 0 K, with the film strained to the substrate. Indices are on the axes of each space group's standard setting. Each crystal was relaxed beforehand in r²SCAN+rVV10 in VASP. The learned potential PET-MAD ranked its faces and endings, and with D3 chose the arrangement, and but for magnetic metals and some other magnets set the film's thinning and inner displacements and each slab's far face, which DFT holds as they are. r²SCAN+rVV10 in our DFT code (PAW, 480 eV, dipole correction) relaxed up to 6 Å on each side of the interface, and the same atoms of each slab alone, for up to three pairs of endings. The values are those of the pair with the highest work of separation less the cost of its two cuts, which is the potential's less what the bare slabs gain in DFT. Band edges are those of the unstrained bulk crystals in HSE06, plus any spin–orbit shift from r²SCAN in VASP, lined up by the atoms' potentials in each slab's middle, and followed to the interface along any field there.", "check_against_measurements": {"summary": "The barriers were compared with published measurements on 249 pairs, whatever face was measured and with a pair's two barriers related by its measured gap, and were 0.45 eV off for electrons and 0.53 for holes (root mean square), with the largest misses on wide gaps. Their differences between two substrates under one metal beat predicting none, though for electrons only narrowly without the gaps of over 5 eV, but those between two metals on one substrate didn't: they were 0.44 eV off against 0.38, though 70% of those measured at 0.2 eV or more had the right sign. The works were compared with those of 62 pairs, mostly from liquid drops on ceramics or glass and then raised by 28% (the median by which the solid metals' calculated surface energies exceed their liquids' measured surface tensions), and were 0.76 J/m² too high on average, most of all on nitrides, SiC and diamond, and their differences were worse than predicting none (1.04 against 0.54 J/m²). The dipole is unchecked. Where two metals' barriers were calculated to differ by 0.65 eV or more, the measured difference was typically a third of that, so a ranking of metals is the calculation's, and may not hold in real contacts. The 25 electron barriers that were calculated at 0.6 eV or less, with 1.5 eV or more for holes, were 0.5 eV too low on average. About a fifth of the library was added after this comparison: most of its magnets, ordered alloys and semimetals, every crystal of over 24 atoms, and those with Pr, Nd or a noble gas. Eleven electron barriers with those metals, seven of them Cr's, were then 0.77 eV off, or 0.43 without Cr on BN, which was 2.2 eV too low. Three more were stopped unfinished.", "properties": {"electron barrier": {"bar": "missed, with an error in a change of substrate of 0.63 eV, against a bar of 0.40 and 1.31 for predicting no change", "least_change_taken_as_resolved": "0.65 eV"}, "hole barrier": {"bar": "missed, with an error in a change of substrate of 0.80 eV, against a bar of 0.40 and 1.71 for predicting no change", "least_change_taken_as_resolved": "0.8 eV"}}, "failed": {"a barrier's change between two metals on one substrate": "an error of 0.44 eV, against a bar of 0.40 and 0.38 for predicting no change", "work of separation": "an error in a change of 1.04 J/m², against a bar of 0.45 and 0.54 for predicting no change"}}, "known_limit": "Against measurements of liquid metals on crystals with a gap, this method's works of separation did worse than predicting no change. They are those of ideal, clean faces, and can be many times the measured ones, above all on diamond, SiC and nitrides. Our DFT code often warns that a k-mesh, which is shifted off Γ, lacks the crystal's symmetry. For 107 bulk crystals with that warning, the HSE06 gaps were within 0.1 eV of VASP's. Its effect on the slabs is untested.", "warnings": ["Nothing tests how far the two crystals would react in time, or whether this interface could be grown. Other faces, endings or oxygen contents can give very different values."], "caution": "Some of these results are doubtful; see the notes after them.", "substrate": {"formula": "NbRuSb", "space_group": "F-43m", "lattice_lengths_A": [6.15, 6.15, 6.15], "face": "(110)", "cells_in_the_ending": 1, "outer_planes_before_relaxing": "NbRuSb, NbRuSb at 2.2 Å", "on_the_relaxed_bare_face": "each element's outermost atom lies at a depth of 0.0 Å for Sb, 0.4 Å for Ru and 0.4 Å for Nb", "hse06_gap_eV": 0.99, "r2scan_rvv10_gap_without_spin_orbit_coupling_eV": 0.56, "spin_orbit_coupling_included": true, "bare_ionisation_energy_eV": 4.67, "bare_electron_affinity_eV": 3.68}, "film": {"formula": "C", "space_group": "P6_3/mmc", "lattice_lengths_A": [2.456, 2.456, 6.64], "face": "(0001)", "cells_in_the_ending": 1, "outer_planes_before_relaxing": "C₂, C₂ at 3.3 Å", "note": "The lattice lengths are the unstrained crystal's, and the bare levels the strained film's.", "bare_work_function_eV": 4.4}, "fit": "10 cells of C(0001) on 2 of NbRuSb(110), with [1-100] along [1-10], in 53.5 Å² and 146 atoms; the film is strained by +2.2% and +0.2% in the plane and +0.3% along its normal", "values": {"electron_barrier_eV": 0.59, "hole_barrier_eV": 0.4, "work_of_separation_J_per_m2": 0.42, "shortest_distance_across_A": 3.36, "interface_dipole_eV": 0.13}, "standard_errors": {"electron_barrier_eV": 0.2, "hole_barrier_eV": 0.2, "interface_dipole_eV": 0.2}, "definitions": {"electron_barrier_eV": "The substrate's conduction edge less the Fermi level.", "hole_barrier_eV": "The Fermi level less the substrate's valence edge.", "work_of_separation_J_per_m2": "The energy to part the interface into two relaxed slabs, with the film still strained.", "shortest_distance_across_A": "The shortest distance between an atom of the substrate and one of the film.", "interface_dipole_eV": "How far joining raises the film's levels against the substrate's, from where a common vacuum level puts them.", "standard_errors": "Rough allowances for tied endings, a field in a slab, charge in r²SCAN's bands or a semimetal's gap on the k-mesh. They aren't statistical, and leave out the method's own error."}, "search": ["the learned potential PET-MAD, with D3's dispersion, relaxed 32 placings, and has a work of separation of 0.36 J/m² for this one", "NbRuSb ends, before relaxing and in one cell of its face, in NbRuSb, NbRuSb at 2.2 Å", "C ends, before relaxing and in one cell of its face, in C₂, C₂ at 3.3 Å"], "other_endings": [], "bonding": "shortest distance across 3.36 Å (C–Sb, the film's atom first); contacts within 1.17 times their covalent radii and 0.7 Å of both atoms' shortest: none", "structure": {"cell_A": [[4.349, 0.0, 0.0], [0.0, 12.3, 0.0], [0.0, 0.0, 50.4]], "symbols": "Nb Ru Sb Nb Ru Sb Nb Ru Sb Nb Ru Sb Nb Ru Sb Nb Ru Sb Nb Ru Sb Nb Ru Sb Nb Ru Sb Nb Ru Sb Nb Ru Sb Nb Ru Sb Nb Ru Sb Nb Ru Sb Nb Ru Sb Nb Ru Sb Nb Ru Sb Nb Ru Sb Nb Ru Sb Nb Ru Sb Nb Ru Sb Nb Ru Sb C C C C C C C C C C C C C C C C C C C C C C C C C C C C C C C C C C C C C C C C C C C C C C C C C C C C C C C C C C C C C C C C C C C C C C C C C C C C C C C C", "substrate_atoms": 66, "positions_from_the_learned_potential_A": [[4.35, 0.06, 7.66], [2.18, 1.54, 7.68], [4.35, 3.19, 7.37], [2.17, 3.06, 9.63], [0.0, 4.67, 9.68], [2.17, 12.29, 9.75], [0.0, 0.01, 11.89], [2.17, 1.54, 11.89], [4.35, 3.08, 11.84], [2.17, 3.07, 14.03], [0.0, 4.61, 14.03], [2.17, 0.0, 14.03], [0.0, 0.0, 16.21], [2.17, 1.54, 16.21], [0.0, 3.07, 16.21], [2.17, 3.07, 18.38], [0.0, 4.61, 18.38], [2.17, 0.0, 18.38], [0.0, 0.0, 20.56], [2.17, 1.54, 20.56], [0.0, 3.07, 20.56], [2.17, 3.07, 22.73], [0.0, 4.61, 22.73], [2.17, 0.0, 22.73], [0.0, 0.01, 24.87], [2.17, 1.54, 24.89], [4.35, 3.08, 24.92], [2.17, 3.04, 27.13], [4.34, 4.64, 27.07], [2.18, 12.27, 27.01], [0.01, 0.02, 29.11], [2.18, 1.47, 29.12], [0.0, 3.16, 29.37], [4.35, 6.2, 7.66], [2.18, 7.69, 7.68], [4.35, 9.34, 7.37], [2.17, 9.21, 9.63], [0.0, 10.82, 9.68], [2.17, 6.14, 9.75], [0.0, 6.16, 11.89], [2.17, 7.69, 11.89], [4.35, 9.23, 11.84], [2.17, 9.22, 14.03], [0.0, 10.76, 14.03], [2.17, 6.15, 14.03], [0.0, 6.15, 16.21], [2.17, 7.69, 16.21], [0.0, 9.22, 16.21], [2.17, 9.22, 18.38], [0.0, 10.76, 18.38], [2.17, 6.15, 18.38], [0.0, 6.15, 20.56], [2.17, 7.69, 20.56], [0.0, 9.22, 20.56], [2.17, 9.22, 22.73], [0.0, 10.76, 22.73], [2.17, 6.15, 22.73], [4.35, 6.16, 24.87], [2.17, 7.69, 24.89], [4.35, 9.23, 24.92], [2.18, 9.19, 27.13], [4.35, 10.79, 27.08], [2.17, 6.12, 27.01], [4.34, 6.17, 29.11], [2.17, 7.62, 29.12], [4.35, 9.31, 29.37], [1.82, 2.18, 43.03], [3.26, 2.18, 43.03], [1.88, 2.19, 39.52], [2.6, 3.42, 39.52], [1.81, 2.23, 36.03], [3.26, 2.23, 36.03], [1.83, 2.26, 32.6], [2.55, 3.48, 32.62], [1.82, 4.64, 43.03], [3.26, 4.64, 43.03], [1.88, 4.65, 39.52], [2.6, 5.88, 39.52], [1.81, 4.69, 36.03], [3.26, 4.69, 36.03], [1.83, 4.71, 32.6], [2.55, 5.94, 32.58], [3.99, 3.41, 43.03], [1.09, 3.41, 43.03], [4.05, 3.42, 39.52], [0.43, 4.65, 39.52], [3.99, 3.46, 36.03], [1.08, 3.46, 36.03], [4.0, 3.48, 32.63], [0.38, 4.71, 32.61], [1.82, 7.1, 43.03], [3.26, 7.1, 43.03], [1.88, 7.11, 39.52], [2.6, 8.34, 39.52], [1.81, 7.15, 36.03], [3.26, 7.15, 36.03], [1.83, 7.18, 32.58], [2.56, 8.41, 32.6], [3.99, 5.87, 43.03], [1.09, 5.87, 43.03], [4.05, 5.88, 39.52], [0.43, 7.11, 39.52], [3.99, 5.92, 36.03], [1.09, 5.92, 36.03], [4.0, 5.94, 32.58], [0.38, 7.18, 32.58], [1.82, 9.56, 43.03], [3.26, 9.56, 43.03], [1.88, 9.57, 39.52], [2.6, 10.8, 39.52], [1.81, 9.61, 36.03], [3.26, 9.61, 36.03], [1.83, 9.63, 32.62], [2.56, 10.86, 32.6], [3.99, 8.33, 43.03], [1.09, 8.33, 43.03], [4.05, 8.34, 39.52], [0.43, 9.57, 39.52], [3.99, 8.38, 36.03], [1.08, 8.38, 36.03], [4.0, 8.4, 32.62], [0.38, 9.63, 32.63], [1.82, 12.02, 43.03], [3.26, 12.02, 43.03], [1.88, 12.03, 39.52], [2.6, 0.96, 39.52], [1.81, 12.07, 36.03], [3.26, 12.07, 36.03], [1.83, 12.09, 32.58], [2.56, 1.02, 32.58], [3.99, 10.79, 43.03], [1.09, 10.79, 43.03], [4.05, 10.8, 39.52], [0.43, 12.03, 39.52], [3.99, 10.84, 36.03], [1.08, 10.84, 36.03], [4.0, 10.86, 32.61], [0.38, 12.09, 32.58], [3.99, 0.95, 43.03], [1.09, 0.95, 43.03], [4.05, 0.96, 39.52], [0.43, 2.19, 39.52], [3.99, 1.0, 36.03], [1.09, 1.0, 36.03], [4.0, 1.03, 32.58], [0.38, 2.25, 32.62]], "relaxed_positions_A": [[4.35, 0.06, 7.66], [2.18, 1.54, 7.68], [4.35, 3.19, 7.37], [2.17, 3.06, 9.63], [0.0, 4.67, 9.68], [2.17, 12.29, 9.75], [0.0, 0.01, 11.89], [2.17, 1.54, 11.89], [4.35, 3.08, 11.84], [2.17, 3.07, 14.03], [0.0, 4.61, 14.03], [2.17, 0.0, 14.03], [0.0, 0.0, 16.21], [2.17, 1.54, 16.21], [0.0, 3.07, 16.21], [2.17, 3.07, 18.38], [0.0, 4.61, 18.38], [2.17, 0.0, 18.38], [0.0, 0.0, 20.56], [2.17, 1.54, 20.56], [0.0, 3.07, 20.56], [2.17, 3.07, 22.73], [0.0, 4.61, 22.73], [2.17, 0.0, 22.73], [0.0, 0.01, 24.89], [2.17, 1.54, 24.9], [4.35, 3.08, 24.92], [2.17, 3.03, 27.14], [4.34, 4.65, 27.08], [2.18, 12.27, 27.03], [0.01, -0.0, 29.13], [2.18, 1.5, 29.12], [0.0, 3.2, 29.35], [4.35, 6.2, 7.66], [2.18, 7.69, 7.68], [4.35, 9.34, 7.37], [2.17, 9.21, 9.63], [0.0, 10.82, 9.68], [2.17, 6.14, 9.75], [0.0, 6.16, 11.89], [2.17, 7.69, 11.89], [4.35, 9.23, 11.84], [2.17, 9.22, 14.03], [0.0, 10.76, 14.03], [2.17, 6.15, 14.03], [0.0, 6.15, 16.21], [2.17, 7.69, 16.21], [0.0, 9.22, 16.21], [2.17, 9.22, 18.38], [0.0, 10.76, 18.38], [2.17, 6.15, 18.38], [0.0, 6.15, 20.56], [2.17, 7.69, 20.56], [0.0, 9.22, 20.56], [2.17, 9.22, 22.73], [0.0, 10.76, 22.73], [2.17, 6.15, 22.73], [4.35, 6.16, 24.89], [2.17, 7.69, 24.9], [4.35, 9.23, 24.92], [2.18, 9.18, 27.14], [4.35, 10.8, 27.08], [2.17, 6.12, 27.03], [4.34, 6.15, 29.13], [2.17, 7.65, 29.12], [4.35, 9.35, 29.35], [1.68, 2.22, 42.9], [3.13, 2.22, 42.9], [1.74, 2.23, 39.39], [2.47, 3.46, 39.39], [1.82, 2.22, 36.02], [3.27, 2.22, 36.02], [1.8, 2.26, 32.66], [2.52, 3.49, 32.67], [1.68, 4.68, 42.9], [3.13, 4.68, 42.9], [1.74, 4.69, 39.39], [2.47, 5.92, 39.39], [1.82, 4.68, 36.02], [3.27, 4.68, 36.02], [1.8, 4.72, 32.66], [2.53, 5.94, 32.63], [3.85, 3.45, 42.9], [0.95, 3.45, 42.9], [3.92, 3.46, 39.39], [0.29, 4.69, 39.39], [4.0, 3.45, 36.02], [1.09, 3.45, 36.02], [3.97, 3.49, 32.68], [0.35, 4.72, 32.66], [1.68, 7.14, 42.9], [3.13, 7.14, 42.9], [1.74, 7.15, 39.39], [2.47, 8.38, 39.39], [1.82, 7.15, 36.02], [3.27, 7.14, 36.02], [1.8, 7.18, 32.63], [2.53, 8.41, 32.66], [3.85, 5.91, 42.9], [0.95, 5.91, 42.9], [3.92, 5.92, 39.39], [0.29, 7.15, 39.39], [4.0, 5.91, 36.02], [1.1, 5.91, 36.02], [3.97, 5.95, 32.63], [0.36, 7.18, 32.64], [1.68, 9.6, 42.9], [3.13, 9.6, 42.9], [1.74, 9.61, 39.39], [2.47, 10.84, 39.39], [1.82, 9.6, 36.02], [3.27, 9.6, 36.02], [1.8, 9.64, 32.68], [2.53, 10.87, 32.66], [3.85, 8.37, 42.9], [0.95, 8.37, 42.9], [3.92, 8.38, 39.39], [0.29, 9.61, 39.39], [4.0, 8.37, 36.02], [1.09, 8.37, 36.02], [3.98, 8.41, 32.67], [0.36, 9.64, 32.69], [1.68, 12.06, 42.9], [3.13, 12.06, 42.9], [1.74, 12.07, 39.39], [2.47, 1.0, 39.39], [1.82, 12.06, 36.02], [3.27, 12.06, 36.02], [1.8, 12.1, 32.62], [2.53, 1.03, 32.62], [3.85, 10.83, 42.9], [0.95, 10.83, 42.9], [3.92, 10.84, 39.39], [0.29, 12.07, 39.39], [4.0, 10.83, 36.02], [1.09, 10.83, 36.02], [3.98, 10.86, 32.67], [0.35, 12.1, 32.63], [3.85, 0.99, 42.9], [0.95, 0.99, 42.9], [3.92, 1.0, 39.39], [0.29, 2.23, 39.39], [4.0, 0.99, 36.02], [1.09, 0.99, 36.02], [3.97, 1.03, 32.63], [0.35, 2.26, 32.67]], "largest_force_eV_per_A": 0.175}, "notes_on_the_results": {"warnings": ["Alone, the slab of NbRuSb has states deep in its gap, as a face that isn't fully reconstructed does. Its bare levels, the dipole and the work may therefore be far from a real surface's, and so may the line-up where the crystals hardly bond.", "C has few states at its Fermi level, which its faces, strain or doping can therefore move, and it's calculated without spin–orbit coupling. On this k-mesh its slab shows a gap of 0.39 eV, within which that level is unsure, and the standard errors allow half of it."]}, "run_times": ["structure search with the learned potential PET-MAD and D3 (146 atoms): 435 s on 16 vCPUs (Intel Xeon).", "r²SCAN+rVV10 potentials and edges of a bulk crystal in our DFT code (3 atoms): 7 s on 16 vCPUs (Intel Xeon).", "HSE06 band edges of a bulk crystal in our DFT code (3 atoms): 9 s on 16 vCPUs (AMD EPYC).", "r²SCAN+rVV10 relaxation of a slab in our DFT code, 3 runs (66 to 146 atoms): 242 to 841 s each on 16 vCPUs (Intel Xeon).", "r²SCAN+rVV10 single point of a slab in our DFT code (146 atoms): 449 s on 60 vCPUs (Intel Xeon).", "r²SCAN+rVV10 single point of a slab in our DFT code, 2 runs (66 to 80 atoms): 111 to 459 s each on 16 vCPUs (Intel Xeon)."]}